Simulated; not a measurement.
{"material": "F-43m TiPtGe(100) on P4/nmm NaMgAs(001)", "family": "junctions of semiconductors and insulators", "design": {"substrate": "NaMgAs", "film": "TiPtGe", "fit": 1}, "method": "One abrupt interface between two stoichiometric slabs in vacuum, at 0 K, with the film strained to the substrate. Indices are on the axes of each space group's standard setting. Each crystal was relaxed beforehand in r²SCAN+rVV10 in VASP. The learned potential PET-MAD ranked its faces and endings, and with D3 chose the arrangement, and but for magnetic metals and some other magnets set the film's thinning and inner displacements and each slab's far face, which DFT holds as they are. r²SCAN+rVV10 in our DFT code (PAW, 480 eV, dipole correction) relaxed up to 6 Å on each side of the interface, and the same atoms of each slab alone, for up to three pairs of endings. The values are those of the pair with the highest work of separation less the cost of its two cuts, which is the potential's less what the bare slabs gain in DFT. Band edges are those of the unstrained bulk crystals in HSE06, plus any spin–orbit shift from r²SCAN in VASP, lined up by the atoms' potentials in each slab's middle, and followed to the interface along any field there.", "check_against_measurements": {"summary": "The valence offsets were compared with published measurements on 103 pairs, whatever face was measured, and the conduction offsets on 40, many of them derived from measured gaps. They were 0.91 and 0.93 eV off (root mean square). Half of the valence offsets were within 0.38 eV, but 19 missed by over 1 eV, and the worst by 3.9 eV. Sorted afterwards, those with a face that is said to be made neutral by a partly filled plane, or with a warning of a field, did no better than predicting no change, and those with a gap of over 6 eV were about 1.2 eV off. The work and the dipole are unchecked. About a fifth of the library was added after this comparison: most of its magnets, ordered alloys and semimetals, every crystal of over 24 atoms, and those with Pr, Nd or a noble gas.", "properties": {"valence offset": {"bar": "missed, with a mean error in a change of 0.92 eV, against a bar of 0.35 and 1.76 for predicting no change", "least_change_taken_as_resolved": "0.95 eV"}, "conduction offset": {"bar": "missed, with a mean error in a change of 0.70 eV, against a bar of 0.35 and 1.42 for predicting no change", "least_change_taken_as_resolved": "0.95 eV"}}}, "known_limit": "Our DFT code often warns that a k-mesh, which is shifted off Γ, lacks the crystal's symmetry. For 107 bulk crystals with that warning, the HSE06 gaps were within 0.1 eV of VASP's. Its effect on the slabs is untested.", "warnings": ["Nothing tests how far the two crystals would react in time, or whether this interface could be grown. Other faces, endings or oxygen contents can give very different values."], "caution": "Some of these results are doubtful; see the notes after them.", "substrate": {"formula": "NaMgAs", "space_group": "P4/nmm", "lattice_lengths_A": [4.365, 4.365, 7.084], "face": "(001)", "cells_in_the_ending": 1, "outer_planes_before_relaxing": "Na, As at 1.0 Å, Mg₂ at 2.6 Å", "on_the_relaxed_bare_face": "each element's outermost atom lies at a depth of 0.0 Å for Na, 0.9 Å for As and 2.5 Å for Mg", "hse06_gap_eV": 1.76, "r2scan_rvv10_gap_without_spin_orbit_coupling_eV": 1.73, "spin_orbit_coupling_included": true, "bare_ionisation_energy_eV": 3.2, "bare_electron_affinity_eV": 1.44}, "film": {"formula": "TiPtGe", "space_group": "F-43m", "lattice_lengths_A": [5.937, 5.937, 5.937], "face": "(100)", "cells_in_the_ending": 2, "outer_planes_before_relaxing": "Pt, Ti₂Ge₂ at 1.5 Å, Pt₂ at 3.0 Å", "on_the_relaxed_bare_face": "each element's outermost atom lies at a depth of 0.0 Å for Pt, 0.9 Å for Ge and 1.0 Å for Ti", "note": "The lattice lengths are the unstrained crystal's, and the bare levels the strained film's.", "hse06_gap_eV": 1.5, "r2scan_rvv10_gap_without_spin_orbit_coupling_eV": 1.1, "spin_orbit_coupling_included": true, "bare_ionisation_energy_eV": 4.99, "bare_electron_affinity_eV": 3.49}, "fit": "2 cells of TiPtGe(100) on 2 of NaMgAs(001), with [001] along [110], in 38.1 Å² and 84 atoms; the film is strained by +4.0% and +4.0% in the plane and −4.0% along its normal", "values": {"valence_offset_eV": 1.33, "conduction_offset_eV": 1.07, "work_of_separation_J_per_m2": 1.09, "shortest_distance_across_A": 2.66, "interface_dipole_eV": 3.12, "alignment": "staggered (type II), with the lower conduction edge in NaMgAs and the higher valence edge in TiPtGe"}, "standard_errors": {}, "definitions": {"valence_offset_eV": "The film's valence edge less the substrate's.", "conduction_offset_eV": "The film's conduction edge less the substrate's.", "work_of_separation_J_per_m2": "The energy to part the interface into two relaxed slabs, with the film still strained.", "shortest_distance_across_A": "The shortest distance between an atom of the substrate and one of the film.", "interface_dipole_eV": "How far joining raises the film's levels against the substrate's, from where a common vacuum level puts them."}, "search": ["the learned potential PET-MAD, with D3's dispersion, relaxed 32 placings, and has a work of separation of 1.27 J/m² for this one", "NaMgAs ends, before relaxing and in one cell of its face, in Na, As at 1.0 Å, Mg₂ at 2.6 Å", "TiPtGe(100) is made neutral by a partly filled outer plane, and ends, before relaxing and in 2 cells of its face, in Pt, Ti₂Ge₂ at 1.5 Å, Pt₂ at 3.0 Å"], "other_endings": [], "bonding": "shortest distance across 2.66 Å (Ge–Na, the film's atom first); contacts within 1.17 times their covalent radii and 0.7 Å of both atoms' shortest: Ge–Na 5.2 per nm² at 2.66 Å, Pt–Na 5.2 per nm² at 2.87–2.88 Å, Pt–As 2.6 per nm² at 2.95 Å, Ti–As 5.2 per nm² at 3.19–3.20 Å", "structure": {"cell_A": [[4.365, 4.365, 0.0], [-4.365, 4.365, 0.0], [0.0, 0.0, 56.0]], "symbols": "Na As Mg Mg As Na Na As Mg Mg As Na Na As Mg Mg As Na Na As Mg Mg As Na Na As Mg Mg As Na Na As Mg Mg As Na Pt Ti Ge Ti Ge Pt Pt Ti Ge Ti Ge Pt Pt Ti Ge Ti Ge Pt Pt Ti Ge Ti Ge Pt Pt Ti Ge Ti Ge Pt Pt Ti Ge Ti Ge Pt Pt Ti Ge Ti Ge Pt Pt Ti Ge Ti Ge Pt", "substrate_atoms": 36, "positions_from_the_learned_potential_A": [[-0.01, 2.19, 6.89], [-2.19, 4.37, 7.81], [4.35, 4.36, 9.37], [2.17, 2.18, 9.37], [-0.01, 2.18, 10.9], [-2.18, 4.37, 11.91], [0.0, 2.18, 13.82], [-2.18, 4.37, 14.86], [0.0, 0.0, 16.41], [2.18, 2.18, 16.41], [0.0, 2.18, 17.95], [-2.18, 4.37, 19.0], [0.0, 2.18, 20.9], [-2.19, 4.3, 21.99], [-0.0, 8.7, 23.5], [-2.19, 6.52, 23.38], [-0.01, 2.15, 25.12], [-2.17, 4.66, 25.71], [-0.01, 6.55, 6.89], [2.17, 4.37, 7.81], [-0.01, 4.36, 9.37], [2.17, 6.55, 9.37], [-0.01, 6.55, 10.9], [2.18, 4.37, 11.91], [0.0, 6.55, 13.82], [2.18, 4.37, 14.86], [0.0, 4.37, 16.41], [-2.18, 2.18, 16.41], [0.0, 6.55, 17.95], [2.18, 4.37, 19.0], [0.0, 6.55, 20.9], [2.18, 4.37, 21.98], [0.0, 4.33, 23.51], [2.18, 6.51, 23.59], [-0.0, 6.52, 25.11], [2.19, 3.98, 25.71], [2.15, 2.16, 49.11], [2.15, 4.5, 48.08], [-0.15, 2.16, 48.25], [-2.22, 4.17, 48.08], [0.1, 6.52, 48.24], [-0.03, 4.34, 46.71], [4.33, 4.34, 46.7], [-0.02, 6.52, 45.32], [-2.21, 4.34, 45.3], [-0.05, 2.16, 45.32], [2.15, 4.33, 45.3], [2.15, 2.15, 43.9], [2.15, 6.52, 43.9], [2.15, 4.34, 42.47], [-0.04, 2.15, 42.47], [-2.22, 4.34, 42.47], [-0.04, 6.52, 42.47], [-0.04, 4.34, 41.05], [4.33, 4.34, 41.05], [-0.04, 6.52, 39.62], [-2.22, 4.34, 39.62], [-0.04, 2.15, 39.62], [2.15, 4.34, 39.62], [2.15, 2.15, 38.2], [2.15, 6.52, 38.2], [2.15, 4.34, 36.77], [-0.04, 2.15, 36.77], [-2.22, 4.34, 36.77], [-0.04, 6.52, 36.77], [-0.04, 4.34, 35.35], [4.33, 4.34, 35.35], [-0.04, 6.52, 33.92], [-2.22, 4.34, 33.92], [-0.04, 2.15, 33.92], [2.15, 4.34, 33.92], [2.15, 2.15, 32.49], [2.15, 6.52, 32.49], [2.14, 4.34, 31.09], [-0.03, 2.15, 31.07], [-2.22, 4.33, 31.09], [-0.04, 6.52, 31.07], [-0.04, 4.33, 29.67], [4.33, 4.34, 29.67], [-0.17, 6.52, 28.15], [-2.22, 4.4, 28.34], [0.07, 2.15, 28.14], [2.14, 4.26, 28.34], [2.12, 6.51, 27.06]], "relaxed_positions_A": [[-0.01, 2.19, 6.89], [-2.19, 4.37, 7.81], [4.35, 4.36, 9.37], [2.17, 2.18, 9.37], [-0.01, 2.18, 10.9], [-2.18, 4.37, 11.91], [0.0, 2.18, 13.82], [-2.18, 4.37, 14.86], [0.0, 0.0, 16.41], [2.18, 2.18, 16.41], [0.0, 2.18, 17.95], [-2.18, 4.37, 19.0], [0.0, 2.18, 20.9], [-2.19, 4.33, 21.95], [-0.0, 8.72, 23.5], [-2.19, 6.53, 23.38], [-0.03, 2.17, 25.08], [-2.18, 4.68, 25.74], [-0.01, 6.55, 6.89], [2.17, 4.37, 7.81], [-0.01, 4.36, 9.37], [2.17, 6.55, 9.37], [-0.01, 6.55, 10.9], [2.18, 4.37, 11.91], [0.0, 6.55, 13.82], [2.18, 4.37, 14.86], [0.0, 4.37, 16.41], [-2.18, 2.18, 16.41], [0.0, 6.55, 17.95], [2.18, 4.37, 19.0], [0.0, 6.55, 20.9], [2.18, 4.37, 21.95], [-0.0, 4.35, 23.5], [2.18, 6.53, 23.56], [0.02, 6.53, 25.07], [2.18, 4.01, 25.74], [2.16, 2.16, 49.19], [2.15, 4.51, 48.16], [-0.15, 2.16, 48.33], [-2.21, 4.18, 48.16], [0.1, 6.53, 48.32], [-0.03, 4.34, 46.79], [4.33, 4.34, 46.79], [-0.02, 6.53, 45.4], [-2.21, 4.34, 45.38], [-0.04, 2.16, 45.41], [2.15, 4.33, 45.38], [2.15, 2.16, 43.98], [2.15, 6.52, 43.98], [2.15, 4.34, 42.55], [-0.03, 2.16, 42.55], [-2.22, 4.34, 42.55], [-0.03, 6.52, 42.55], [-0.03, 4.34, 41.13], [4.33, 4.34, 41.13], [-0.03, 6.52, 39.7], [-2.22, 4.34, 39.7], [-0.03, 2.16, 39.7], [2.15, 4.34, 39.7], [2.15, 2.16, 38.28], [2.15, 6.52, 38.28], [2.15, 4.34, 36.85], [-0.03, 2.16, 36.85], [-2.22, 4.34, 36.85], [-0.03, 6.52, 36.85], [-0.03, 4.34, 35.43], [4.33, 4.34, 35.43], [-0.03, 6.52, 34.0], [-2.22, 4.34, 34.0], [-0.03, 2.16, 34.0], [2.15, 4.34, 34.0], [2.15, 2.16, 32.58], [2.15, 6.52, 32.58], [2.15, 4.34, 31.18], [-0.03, 2.16, 31.15], [-2.22, 4.34, 31.18], [-0.04, 6.52, 31.15], [-0.03, 4.34, 29.76], [4.33, 4.34, 29.76], [-0.13, 6.52, 28.27], [-2.22, 4.43, 28.39], [0.06, 2.16, 28.26], [2.15, 4.25, 28.39], [2.14, 6.52, 27.13]], "largest_force_eV_per_A": 0.022}, "notes_on_the_results": {"warnings": ["Alone, the slab of TiPtGe has states deep in its gap, as a face that isn't fully reconstructed does. Its bare levels, the dipole and the work may therefore be far from a real surface's, and so may the line-up where the crystals hardly bond.", "The joined cell has next to no gap in r²SCAN, so the offsets depend on how the states there are filled."]}, "run_times": ["structure search with the learned potential PET-MAD and D3 (84 atoms): 97 s on 16 vCPUs (AMD EPYC).", "r²SCAN+rVV10 potentials and edges of a bulk crystal in our DFT code, 2 runs (3 to 6 atoms): 4 to 5 s each on 16 vCPUs (AMD EPYC).", "HSE06 band edges of a bulk crystal in our DFT code, 2 runs (3 to 6 atoms): 8 to 12 s each on 16 vCPUs (AMD EPYC).", "r²SCAN+rVV10 relaxation of a slab in our DFT code, 3 runs (36 to 84 atoms): 61 to 521 s each on 16 vCPUs (Intel Xeon).", "r²SCAN+rVV10 single point of a slab in our DFT code, 3 runs (36 to 84 atoms): 13 to 258 s each on 16 vCPUs (AMD EPYC, Intel Xeon)."]}